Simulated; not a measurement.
{"material": "P-3m1 La₂O₃(01-11) on I222 Ag₂BaSnSe₄(001)", "family": "junctions of semiconductors and insulators", "design": {"substrate": "Ag2BaSnSe4", "film": "La2O3", "fit": 1}, "method": "One abrupt interface between two stoichiometric slabs in vacuum, at 0 K, with the film strained to the substrate. Indices are on the axes of each space group's standard setting. Each crystal was relaxed beforehand in r²SCAN+rVV10 in VASP. The learned potential PET-MAD ranked its faces and endings, and with D3 chose the arrangement, and but for magnetic metals and some other magnets set the film's thinning and inner displacements and each slab's far face, which DFT holds as they are. r²SCAN+rVV10 in our DFT code (PAW, 480 eV, dipole correction) relaxed up to 6 Å on each side of the interface, and the same atoms of each slab alone, for up to three pairs of endings. The values are those of the pair with the highest work of separation less the cost of its two cuts, which is the potential's less what the bare slabs gain in DFT. Band edges are those of the unstrained bulk crystals in HSE06, plus any spin–orbit shift from r²SCAN in VASP, lined up by the atoms' potentials in each slab's middle, and followed to the interface along any field there.", "check_against_measurements": {"summary": "The valence offsets were compared with published measurements on 103 pairs, whatever face was measured, and the conduction offsets on 40, many of them derived from measured gaps. They were 0.91 and 0.93 eV off (root mean square). Half of the valence offsets were within 0.38 eV, but 19 missed by over 1 eV, and the worst by 3.9 eV. Sorted afterwards, those with a face that is said to be made neutral by a partly filled plane, or with a warning of a field, did no better than predicting no change, and those with a gap of over 6 eV were about 1.2 eV off. The work and the dipole are unchecked. About a fifth of the library was added after this comparison: most of its magnets, ordered alloys and semimetals, every crystal of over 24 atoms, and those with Pr, Nd or a noble gas.", "properties": {"valence offset": {"bar": "missed, with a mean error in a change of 0.92 eV, against a bar of 0.35 and 1.76 for predicting no change", "least_change_taken_as_resolved": "0.95 eV"}, "conduction offset": {"bar": "missed, with a mean error in a change of 0.70 eV, against a bar of 0.35 and 1.42 for predicting no change", "least_change_taken_as_resolved": "0.95 eV"}}}, "warnings": ["Nothing tests how far the two crystals would react in time, or whether this interface could be grown. Other faces, endings or oxygen contents can give very different values."], "substrate": {"formula": "Ag2BaSnSe4", "space_group": "I222", "lattice_lengths_A": [7.139, 7.479, 8.349], "face": "(001)", "cells_in_the_ending": 1, "outer_planes_before_relaxing": "AgSe₂, BaSn at 1.5 Å, AgSe₂ at 3.0 Å", "on_the_relaxed_bare_face": "each element's outermost atom lies at a depth of 0.0 Å for Se, 0.2 Å for Ag, 1.3 Å for Sn and 1.6 Å for Ba", "hse06_gap_eV": 0.87, "r2scan_rvv10_gap_without_spin_orbit_coupling_eV": 0.39, "spin_orbit_coupling_included": true, "bare_ionisation_energy_eV": 4.88, "bare_electron_affinity_eV": 4.01}, "film": {"formula": "La2O3", "space_group": "P-3m1", "lattice_lengths_A": [3.924, 3.924, 6.077], "face": "(01-11)", "cells_in_the_ending": 1, "outer_planes_before_relaxing": "O, LaO at 0.8 Å, La at 1.2 Å, O at 1.9 Å", "on_the_relaxed_bare_face": "each element's outermost atom lies at a depth of 0.0 Å for O and 0.7 Å for La", "note": "The lattice lengths are the unstrained crystal's, and the bare levels the strained film's.", "hse06_gap_eV": 5.27, "r2scan_rvv10_gap_without_spin_orbit_coupling_eV": 4.18, "spin_orbit_coupling_included": true, "bare_ionisation_energy_eV": 6.04, "bare_electron_affinity_eV": 0.77}, "fit": "4 cells of La₂O₃(01-11) on 2 of Ag₂BaSnSe₄(001), with [2-1-10] along [010], in 106.8 Å² and 236 atoms; the film is strained by +2.5% and −4.7% in the plane and +2.7% along its normal", "values": {"valence_offset_eV": -2.4, "conduction_offset_eV": 2.0, "work_of_separation_J_per_m2": 0.62, "shortest_distance_across_A": 2.38, "interface_dipole_eV": -1.24, "alignment": "straddling (type I), with the lower conduction edge in Ag₂BaSnSe₄ and the higher valence edge in Ag₂BaSnSe₄"}, "standard_errors": {}, "definitions": {"valence_offset_eV": "The film's valence edge less the substrate's.", "conduction_offset_eV": "The film's conduction edge less the substrate's.", "work_of_separation_J_per_m2": "The energy to part the interface into two relaxed slabs, with the film still strained.", "shortest_distance_across_A": "The shortest distance between an atom of the substrate and one of the film.", "interface_dipole_eV": "How far joining raises the film's levels against the substrate's, from where a common vacuum level puts them."}, "search": ["the learned potential PET-MAD, with D3's dispersion, relaxed 32 placings, and has a work of separation of 0.63 J/m² for this one", "Ag₂BaSnSe₄ ends, before relaxing and in one cell of its face, in AgSe₂, BaSn at 1.5 Å, AgSe₂ at 3.0 Å", "La₂O₃ ends, before relaxing and in one cell of its face, in O, LaO at 0.8 Å, La at 1.2 Å, O at 1.9 Å"], "other_endings": [], "bonding": "shortest distance across 2.38 Å (O–Ag, the film's atom first); contacts within 1.17 times their covalent radii and 0.7 Å of both atoms' shortest: O–Ag 1.9 per nm² at 2.38–2.39 Å, O–Ba 1.9 per nm² at 2.57–2.68 Å, La–Se 5.6 per nm² at 3.08–3.71 Å", "structure": {"cell_A": [[0.0, 7.479, 0.0], [-14.278, 0.0, 0.0], [0.0, 0.0, 60.48]], "symbols": "Ag Se Se Ba Sn Se Se Ag Ag Se Se Ba Sn Se Se Ag Ag Se Se Ba Sn Se Se Ag Ag Se Se Ba Sn Se Se Ag Ag Se Se Ba Sn Se Se Ag Ag Se Se Ba Sn Se Se Ag Ag Se Se Ba Sn Se Se Ag Ag Se Se Ba Sn Se Se Ag Ag Se Se Ba Sn Se Se Ag Ag Se Se Ba Sn Se Se Ag Ag Se Se Ba Sn Se Se Ag Ag Se Se Ba Sn Se Se Ag O La O La O O La O La O O La O La O O La O La O O La O La O O La O La O O La O La O O La O La O O La O La O O La O La O O La O La O O La O La O O La O La O O La O La O O La O La O O La O La O O La O La O O La O La O O La O La O O La O La O O La O La O O La O La O O La O La O O La O La O O La O La O O La O La O O La O La O O La O La O", "substrate_atoms": 96, "positions_from_the_learned_potential_A": [[-7.15, 0.02, 7.56], [-2.0, 1.5, 7.41], [-5.15, 6.0, 7.41], [-7.14, 3.74, 9.02], [-3.58, 0.01, 8.74], [-2.15, 6.0, 10.28], [-5.0, 1.49, 10.29], [-7.14, 0.0, 10.49], [-3.57, 3.75, 11.53], [-5.68, 5.24, 11.62], [-1.46, 2.24, 11.62], [-3.57, 0.0, 13.05], [-7.14, 3.74, 13.05], [-5.67, 2.26, 14.51], [-1.46, 5.22, 14.51], [-3.57, 3.74, 14.55], [-7.14, 0.0, 15.74], [-2.1, 1.48, 15.78], [-5.03, 6.0, 15.78], [-7.14, 3.74, 17.23], [-3.57, 0.0, 17.23], [-2.1, 6.0, 18.68], [-5.03, 1.48, 18.68], [-7.14, 0.0, 18.72], [-3.57, 3.74, 19.91], [-5.67, 5.22, 19.95], [-1.46, 2.26, 19.95], [-3.57, 0.0, 21.4], [-7.14, 3.74, 21.4], [-5.67, 2.26, 22.86], [-1.46, 5.22, 22.86], [-3.57, 3.74, 22.9], [0.0, 0.0, 24.09], [-2.1, 1.48, 24.13], [-5.03, 6.0, 24.13], [-7.14, 3.74, 25.58], [-3.57, 0.0, 25.58], [-2.11, 5.97, 27.04], [-5.04, 1.46, 27.05], [-14.24, 7.39, 27.09], [-3.55, 3.73, 28.05], [-5.67, 5.2, 28.3], [-1.53, 2.12, 28.29], [-3.75, 7.4, 29.88], [-7.2, 3.71, 29.67], [-5.82, 2.18, 31.14], [-1.6, 5.22, 30.93], [-3.68, 3.67, 30.93], [-0.01, 0.02, 7.56], [-9.14, 1.5, 7.41], [-12.29, 6.0, 7.41], [-0.0, 3.74, 9.02], [-10.72, 0.01, 8.74], [-9.29, 6.0, 10.28], [-12.14, 1.49, 10.29], [-14.28, 0.0, 10.49], [-10.71, 3.75, 11.53], [-12.82, 5.24, 11.62], [-8.6, 2.24, 11.62], [-10.71, 0.0, 13.05], [0.0, 3.74, 13.05], [-12.81, 2.26, 14.51], [-8.6, 5.22, 14.51], [-10.71, 3.74, 14.55], [0.0, 0.0, 15.74], [-9.24, 1.48, 15.78], [-12.17, 6.0, 15.78], [0.0, 3.74, 17.23], [-10.71, 0.0, 17.23], [-9.24, 6.0, 18.68], [-12.17, 1.48, 18.68], [0.0, 0.0, 18.72], [-10.71, 3.74, 19.91], [-12.81, 5.22, 19.95], [-8.6, 2.26, 19.95], [-10.71, 0.0, 21.4], [0.0, 3.74, 21.4], [-12.81, 2.26, 22.86], [-8.6, 5.22, 22.86], [-10.71, 3.74, 22.9], [-7.14, 0.0, 24.09], [-9.24, 1.48, 24.13], [-12.17, 6.0, 24.13], [0.0, 3.74, 25.58], [-10.71, 0.0, 25.58], [-9.27, 6.02, 27.08], [-12.19, 1.48, 27.05], [-7.14, 7.44, 27.04], [-10.71, 3.77, 27.95], [-12.76, 5.25, 28.57], [-8.61, 2.24, 28.19], [-10.62, 0.38, 29.98], [-0.09, 3.61, 29.72], [-12.9, 2.32, 31.28], [-8.68, 5.19, 31.06], [-11.18, 4.33, 30.75], [-2.01, 7.02, 53.07], [-3.18, 5.15, 52.41], [-5.27, 7.03, 51.98], [-7.04, 5.16, 51.91], [-8.22, 7.02, 51.19], [-3.63, 5.15, 50.12], [-4.86, 7.02, 49.42], [-6.76, 5.16, 49.27], [-1.5, 5.16, 48.93], [-2.68, 7.02, 48.19], [-5.31, 7.02, 47.08], [-6.52, 5.16, 46.32], [-1.26, 5.16, 46.12], [-3.15, 7.02, 45.91], [-4.36, 5.17, 45.15], [-7.01, 5.15, 44.04], [-1.08, 5.16, 43.28], [-2.96, 7.03, 43.07], [-4.85, 5.15, 42.87], [-6.06, 7.04, 42.11], [-1.57, 5.15, 40.99], [-2.78, 7.03, 40.23], [-4.67, 5.16, 40.02], [-6.55, 7.02, 39.82], [-7.76, 5.17, 39.06], [-3.23, 7.05, 37.97], [-4.46, 5.22, 37.19], [-6.28, 7.08, 37.19], [-1.08, 7.02, 36.76], [-2.32, 5.18, 36.07], [-4.86, 5.48, 34.86], [-6.04, 7.17, 33.81], [-7.7, 1.47, 34.27], [-2.7, 5.39, 33.79], [-3.85, 7.2, 32.59], [-9.15, 5.15, 53.07], [-10.32, 3.28, 52.41], [-12.41, 5.16, 51.98], [-14.18, 3.29, 51.91], [-1.08, 5.15, 51.19], [-10.77, 3.28, 50.12], [-12.0, 5.15, 49.42], [-13.9, 3.29, 49.27], [-8.64, 3.29, 48.93], [-9.82, 5.15, 48.19], [-12.44, 5.15, 47.08], [-13.66, 3.3, 46.32], [-8.4, 3.29, 46.12], [-10.29, 5.15, 45.91], [-11.5, 3.3, 45.15], [-14.15, 3.28, 44.04], [-8.22, 3.3, 43.28], [-10.1, 5.16, 43.07], [-11.99, 3.28, 42.87], [-13.2, 5.17, 42.11], [-8.71, 3.28, 40.99], [-9.92, 5.16, 40.23], [-11.8, 3.29, 40.02], [-13.69, 5.15, 39.82], [-0.62, 3.3, 39.06], [-10.4, 5.14, 37.92], [-11.52, 3.26, 37.1], [-13.38, 5.09, 36.73], [-8.18, 5.17, 36.73], [-9.4, 3.28, 35.95], [-11.89, 3.05, 34.76], [-13.13, 5.01, 34.13], [-0.73, 7.03, 34.24], [-9.75, 3.09, 33.61], [-11.06, 5.03, 33.04], [-2.01, 3.28, 53.07], [-3.18, 1.41, 52.41], [-5.27, 3.29, 51.98], [-7.04, 1.42, 51.91], [-8.22, 3.28, 51.19], [-3.63, 1.42, 50.12], [-4.86, 3.28, 49.42], [-6.76, 1.42, 49.27], [-1.5, 1.42, 48.93], [-2.68, 3.28, 48.19], [-5.31, 3.28, 47.08], [-6.52, 1.43, 46.32], [-1.26, 1.42, 46.12], [-3.15, 3.28, 45.91], [-4.36, 1.43, 45.15], [-7.01, 1.41, 44.04], [-1.08, 1.43, 43.28], [-2.96, 3.29, 43.07], [-4.85, 1.41, 42.87], [-6.06, 3.3, 42.11], [-1.57, 1.41, 40.99], [-2.78, 3.3, 40.23], [-4.67, 1.42, 40.02], [-6.55, 3.28, 39.82], [-7.76, 1.43, 39.06], [-3.29, 3.3, 37.95], [-4.45, 1.4, 37.18], [-6.24, 3.34, 36.78], [-1.1, 3.3, 36.74], [-2.31, 1.4, 36.04], [-4.83, 1.35, 34.84], [-5.99, 3.4, 34.28], [-7.72, 5.26, 34.28], [-2.69, 1.51, 33.77], [-3.76, 3.44, 33.34], [-9.15, 1.41, 53.07], [-10.32, 7.02, 52.41], [-12.41, 1.42, 51.98], [-14.18, 7.02, 51.91], [-1.08, 1.41, 51.19], [-10.77, 7.02, 50.12], [-12.0, 1.41, 49.42], [-13.9, 7.03, 49.27], [-8.64, 7.03, 48.93], [-9.82, 1.42, 48.19], [-12.44, 1.41, 47.08], [-13.66, 7.03, 46.32], [-8.4, 7.03, 46.12], [-10.29, 1.41, 45.91], [-11.5, 7.04, 45.15], [-14.15, 7.02, 44.04], [-8.22, 7.03, 43.28], [-10.1, 1.42, 43.07], [-11.99, 7.02, 42.87], [-13.2, 1.43, 42.11], [-8.71, 7.02, 40.99], [-9.92, 1.43, 40.23], [-11.8, 7.03, 40.02], [-13.69, 1.41, 39.82], [-0.62, 7.04, 39.06], [-10.4, 1.42, 37.93], [-11.55, 7.01, 37.14], [-13.45, 1.37, 36.82], [-8.17, 1.41, 36.73], [-9.43, 7.04, 36.05], [-11.96, 7.0, 34.79], [-13.35, 1.32, 34.28], [-0.64, 3.21, 34.32], [-9.75, 6.82, 33.74], [-10.27, 1.14, 32.43]], "relaxed_positions_A": [[-7.15, 0.02, 7.56], [-2.0, 1.5, 7.41], [-5.15, 6.0, 7.41], [-7.14, 3.74, 9.02], [-3.58, 0.01, 8.74], [-2.15, 6.0, 10.28], [-5.0, 1.49, 10.29], [-7.14, 0.0, 10.49], [-3.57, 3.75, 11.53], [-5.68, 5.24, 11.62], [-1.46, 2.24, 11.62], [-3.57, 0.0, 13.05], [-7.14, 3.74, 13.05], [-5.67, 2.26, 14.51], [-1.46, 5.22, 14.51], [-3.57, 3.74, 14.55], [-7.14, 0.0, 15.74], [-2.1, 1.48, 15.78], [-5.03, 6.0, 15.78], [-7.14, 3.74, 17.23], [-3.57, 0.0, 17.23], [-2.1, 6.0, 18.68], [-5.03, 1.48, 18.68], [-7.14, 0.0, 18.72], [-3.57, 3.74, 19.91], [-5.67, 5.22, 19.95], [-1.46, 2.26, 19.95], [-3.57, 0.0, 21.4], [-7.14, 3.74, 21.4], [-5.67, 2.26, 22.86], [-1.46, 5.22, 22.86], [-3.57, 3.74, 22.9], [0.0, 0.0, 24.09], [-2.1, 1.48, 24.13], [-5.03, 6.0, 24.13], [-7.14, 3.74, 25.58], [-3.57, 0.0, 25.58], [-2.13, 5.97, 27.02], [-5.06, 1.45, 27.02], [-14.27, 7.4, 27.09], [-3.58, 3.72, 28.01], [-5.67, 5.2, 28.32], [-1.55, 2.13, 28.27], [-3.76, 7.4, 29.92], [-7.21, 3.7, 29.67], [-5.84, 2.16, 31.13], [-1.59, 5.25, 30.9], [-3.7, 3.68, 30.89], [-0.01, 0.02, 7.56], [-9.14, 1.5, 7.41], [-12.29, 6.0, 7.41], [-0.0, 3.74, 9.02], [-10.72, 0.01, 8.74], [-9.29, 6.0, 10.28], [-12.14, 1.49, 10.29], [-14.28, 0.0, 10.49], [-10.71, 3.75, 11.53], [-12.82, 5.24, 11.62], [-8.6, 2.24, 11.62], [-10.71, 0.0, 13.05], [0.0, 3.74, 13.05], [-12.81, 2.26, 14.51], [-8.6, 5.22, 14.51], [-10.71, 3.74, 14.55], [0.0, 0.0, 15.74], [-9.24, 1.48, 15.78], [-12.17, 6.0, 15.78], [0.0, 3.74, 17.23], [-10.71, 0.0, 17.23], [-9.24, 6.0, 18.68], [-12.17, 1.48, 18.68], [0.0, 0.0, 18.72], [-10.71, 3.74, 19.91], [-12.81, 5.22, 19.95], [-8.6, 2.26, 19.95], [-10.71, 0.0, 21.4], [0.0, 3.74, 21.4], [-12.81, 2.26, 22.86], [-8.6, 5.22, 22.86], [-10.71, 3.74, 22.9], [-7.14, 0.0, 24.09], [-9.24, 1.48, 24.13], [-12.17, 6.0, 24.13], [0.0, 3.74, 25.58], [-10.71, 0.0, 25.58], [-9.28, 6.01, 27.05], [-12.2, 1.46, 27.02], [-7.14, 7.42, 27.04], [-10.72, 3.76, 27.95], [-12.79, 5.23, 28.49], [-8.62, 2.25, 28.16], [-10.6, 0.39, 29.99], [-0.11, 3.63, 29.7], [-12.92, 2.29, 31.23], [-8.73, 5.15, 31.03], [-11.22, 4.31, 30.74], [-1.94, 7.02, 53.09], [-3.12, 5.15, 52.43], [-5.21, 7.04, 52.0], [-6.98, 5.16, 51.93], [-8.15, 7.03, 51.21], [-3.57, 5.16, 50.14], [-4.8, 7.03, 49.44], [-6.7, 5.16, 49.29], [-1.44, 5.16, 48.95], [-2.62, 7.03, 48.21], [-5.24, 7.02, 47.1], [-6.46, 5.17, 46.34], [-1.2, 5.16, 46.14], [-3.09, 7.03, 45.93], [-4.3, 5.17, 45.17], [-6.94, 5.15, 44.06], [-1.02, 5.17, 43.3], [-2.9, 7.03, 43.09], [-4.79, 5.16, 42.89], [-6.0, 7.04, 42.13], [-1.5, 5.15, 41.01], [-2.72, 7.04, 40.25], [-4.6, 5.16, 40.05], [-6.49, 7.03, 39.84], [-7.7, 5.17, 39.08], [-3.21, 7.05, 37.98], [-4.43, 5.21, 37.2], [-6.28, 7.07, 37.12], [-1.05, 7.02, 36.77], [-2.29, 5.17, 36.06], [-4.84, 5.44, 34.85], [-6.03, 7.15, 33.88], [-7.72, 1.46, 34.26], [-2.68, 5.35, 33.78], [-3.84, 7.18, 32.59], [-9.08, 5.16, 53.09], [-10.26, 3.28, 52.43], [-12.35, 5.17, 52.0], [-14.12, 3.29, 51.93], [-1.02, 5.16, 51.21], [-10.71, 3.29, 50.14], [-11.94, 5.16, 49.44], [-13.84, 3.29, 49.29], [-8.58, 3.29, 48.95], [-9.76, 5.16, 48.21], [-12.38, 5.15, 47.1], [-13.6, 3.3, 46.34], [-8.34, 3.29, 46.14], [-10.22, 5.16, 45.93], [-11.44, 3.3, 45.17], [-14.08, 3.28, 44.06], [-8.16, 3.3, 43.3], [-10.04, 5.16, 43.09], [-11.93, 3.29, 42.89], [-13.14, 5.17, 42.13], [-8.64, 3.28, 41.01], [-9.86, 5.17, 40.25], [-11.74, 3.29, 40.05], [-13.63, 5.16, 39.84], [-0.56, 3.3, 39.08], [-10.38, 5.15, 37.94], [-11.5, 3.27, 37.11], [-13.37, 5.1, 36.73], [-8.16, 5.18, 36.74], [-9.38, 3.3, 35.95], [-11.89, 3.08, 34.75], [-13.14, 5.05, 34.14], [-0.7, 7.01, 34.23], [-9.75, 3.12, 33.61], [-11.08, 5.07, 32.99], [-1.94, 3.29, 53.09], [-3.12, 1.42, 52.43], [-5.21, 3.3, 52.0], [-6.98, 1.42, 51.93], [-8.15, 3.29, 51.21], [-3.57, 1.42, 50.14], [-4.8, 3.29, 49.44], [-6.7, 1.42, 49.29], [-1.44, 1.42, 48.95], [-2.62, 3.29, 48.21], [-5.24, 3.28, 47.1], [-6.46, 1.43, 46.34], [-1.2, 1.42, 46.14], [-3.09, 3.29, 45.93], [-4.3, 1.43, 45.17], [-6.94, 1.41, 44.06], [-1.02, 1.43, 43.3], [-2.9, 3.29, 43.09], [-4.79, 1.42, 42.89], [-6.0, 3.3, 42.13], [-1.5, 1.41, 41.01], [-2.72, 3.3, 40.25], [-4.6, 1.42, 40.05], [-6.49, 3.29, 39.84], [-7.7, 1.43, 39.08], [-3.27, 3.3, 37.97], [-4.43, 1.41, 37.2], [-6.22, 3.33, 36.77], [-1.07, 3.29, 36.75], [-2.28, 1.4, 36.03], [-4.82, 1.36, 34.84], [-5.99, 3.39, 34.26], [-7.71, 5.25, 34.26], [-2.69, 1.5, 33.76], [-3.77, 3.42, 33.26], [-9.08, 1.42, 53.09], [-10.26, 7.02, 52.43], [-12.35, 1.43, 52.0], [-14.12, 7.03, 51.93], [-1.02, 1.42, 51.21], [-10.71, 7.03, 50.14], [-11.94, 1.42, 49.44], [-13.84, 7.03, 49.29], [-8.58, 7.03, 48.95], [-9.76, 1.42, 48.21], [-12.38, 1.41, 47.1], [-13.6, 7.04, 46.34], [-8.34, 7.03, 46.14], [-10.22, 1.42, 45.93], [-11.44, 7.04, 45.17], [-14.08, 7.02, 44.06], [-8.16, 7.04, 43.3], [-10.04, 1.42, 43.09], [-11.93, 7.03, 42.89], [-13.14, 1.43, 42.13], [-8.64, 7.02, 41.01], [-9.86, 1.43, 40.25], [-11.74, 7.03, 40.05], [-13.63, 1.42, 39.84], [-0.56, 7.04, 39.08], [-10.38, 1.42, 37.95], [-11.53, 7.02, 37.15], [-13.44, 1.39, 36.81], [-8.15, 1.41, 36.74], [-9.4, 7.04, 36.04], [-11.95, 7.03, 34.8], [-13.32, 1.34, 34.24], [-0.66, 3.23, 34.29], [-9.75, 6.85, 33.75], [-10.3, 1.16, 32.43]], "largest_force_eV_per_A": 0.017}, "run_times": ["structure search with the learned potential PET-MAD and D3 (236 atoms): 874 s on 16 vCPUs (AMD EPYC).", "r²SCAN+rVV10 potentials and edges of a bulk crystal in our DFT code, 2 runs (5 to 8 atoms): 6 to 8 s each on 16 vCPUs (AMD EPYC).", "HSE06 band edges of a bulk crystal in our DFT code, 2 runs (5 to 8 atoms): 7 to 16 s each on 16 vCPUs (AMD EPYC).", "r²SCAN+rVV10 relaxation of a slab in our DFT code, 3 runs (96 to 236 atoms): 114 to 3,856 s each on 16 vCPUs (AMD EPYC, Intel Xeon).", "r²SCAN+rVV10 single point of a slab in our DFT code (236 atoms): 1,476 s on 60 vCPUs (AMD EPYC).", "r²SCAN+rVV10 single point of a slab in our DFT code, 2 runs (96 to 140 atoms): 124 to 145 s each on 16 vCPUs (AMD EPYC)."]}